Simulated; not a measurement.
{"film": "amorphous InGaZnO₄ of low density (5.24 g/cm³)", "defect": "an oxygen vacancy", "series": "Oxygen vacancies in amorphous InGaZnO₄ of low density (5.24 g/cm³), from site to site", "method": "Plane-wave PAW DFT in our DFT code, at the one k-point (¼, ¼, ¼) and at the film's own fixed lattice. r²SCAN found the structures, with the middle of a smooth cutoff at 330 eV in the searches and then at 540 eV. HSE06, DD-PBE0 and HISS are single points at those structures, at 510 eV. DD-PBE0 has 1/ε∞ = 0.307 of exact exchange, by the film's calculated ε∞, and HISS is a double range-separated hybrid. An even number of electrons was relaxed without spin, and then tested for a lower magnetic state in r²SCAN, but in the hybrids only at saddles with a narrow gap. \"HSE06, relaxed\" is no single point, but has each structure converged again in HSE06. At each charge DFT relaxed starting structures about the site, and for a full shell that stayed there a learned potential proposed more. The lowest form at the site was taken, which needn't be the lowest in the cell. Where hops were searched, it then settled, step by step, into any lower minimum that it reaches with its electrons kept, either over less than 0.2 eV or, if that minimum is no hop away, by a way no higher than its lowest hop. Values are for the settled form unless they say otherwise. A vacancy lies at that O site of the perfect film which is left over when all O are matched to those by the least movement, so it can move while trapped electrons stay on some of the same metals. An ionised one often settles at another site, and its main level then includes that move. Annealing, which wasn't done, would let an ionised one find lower sites and the glass close up further about it, and so raise its levels. A hop moves an O or H by over 1.5 Å to another site, or changes what an H is bonded to. It keeps any trapped electrons at every minimum and saddle on its way, and in r²SCAN has a barrier back of at least 0.15 eV. Its barrier is r²SCAN's highest saddle over the start, with no zero-point energy or correction for images. Where it has several, those within 0.1 eV of that one were tested too, and some lower ones, as where its prefactor is large. Its rate adds the waiting time over any of them that lengthens the wait by a quarter or more in some method. An untested one may still be the slowest. A rate is along that one way, and counts no time in any minimum but the start. A hop's end may fall further. A single hop may be undone, so these aren't the activation energies of diffusion. Climbing-image nudged elastic bands (NEBs) ran towards the likeliest neighbouring minima. A saddle was sought at each hump, and any that converged was relaxed down both sides, until saddles, or NEBs with no hump, joined the two ends, or a few rounds had run. The lowest hops found are given, with each sort of end in turn. Rates are from harmonic transition-state theory with quantum modes and no thermal expansion, times Skodje and Truhlar's tunnelling factor for a parabolic barrier. A prefactor is one saddle's rate divided by exp(−barrier/kT), so it includes the zero-point energy, which the barrier leaves out. Every method's rate has r²SCAN's prefactor, in which any other mode within 15 cm⁻¹ of zero counts as 15. The modes are the whole cell's, at the lower cutoff. Structures and charges are r²SCAN's. In, Ga and Zn count as bonded to O within 2.65, 2.35 and 2.5 Å, and to H within 2.45, 2.2 and 2.25. A bond to O is broken or made if it passes that by 0.15 Å on both sides. Coordinates are in Å from the O, the vacant site, the H or the middle of two H.", "film's_making": "The film is modelled by 8 cubic, periodic and stoichiometric cells of 168 atoms, with no surface and no hydrogen of their own. A learned potential cooled each from a melt, at 10 K/ps from 1,900 to 700 K, in a swollen box that it then released, which left it less dense, with wider voids. r²SCAN relaxed the cells to zero pressure, though a cube keeps a shear stress of about 1 GPa, and aged them: it put a vacancy (neutral, and +2) or a proton at each O, or a hydride beside each metal atom, relaxed, undid that and relaxed again, and kept any form that was over 0.04 eV lower with no O–O or metal–metal bond. A wider search can still find lower ones. A sputtered or ALD film isn't made so, and its structure may differ.", "known_errors": "At 34 sites r²SCAN's search was repeated with twice the effort and another seed. Of their 50 lowest barriers, 37 stayed within 0.05 eV. The rest moved by a median of 24%, and three several-fold, mostly as the defect began in another form. At the full cutoff and with opposite finite differences, 12 hops' r²SCAN prefactors moved by 0.08 of a decade (root mean square; 20%), but the harmonic approximation itself wasn't tested. Converged again in cells eight times as large, in r²SCAN at the lower cutoff, 61 barriers moved by 0.10 eV (root mean square; 12% of their mean), and most where the defect rearranges the film widely. Nine more had saddles whose filled level lay over r²SCAN's conduction edge or within 0.3 eV of it, and at least four of those ionised. Even with their electrons kept at the defect, the nine fell by 25% on average (17% in HSE06 at those structures), and two by over 75%. At the same structures, 31 r²SCAN barriers differed in VASP by 0.05 eV (root mean square; 6%). Against the RPA at the same structures, 36 barriers of defects with H were on average 12% lower in r²SCAN, and 7 to 8% in HSE06 and DD-PBE0, while HISS's scattered by 12%. For 24 of bare vacancies, the root mean square difference was 5% in HSE06 and DD-PBE0, 10% in r²SCAN and 14% in HISS. ", "lab_check": "We found no measured barrier or rate that is known to be this defect's, so these values are unchecked. Models of films' anneals and transistors' drift that were built on like calculations have missed their tests against measurements.", "cell": {"atoms": "In24 Ga24 Zn24 O96", "side_Å": 13.34, "film's_density_g/cm³": 5.24}, "site": "cell 8, site 78 (GaZn2), an O that was chosen at random, apart from its cell's others", "charges": [{"charge": "+2", "start": {"vacant_O_site_in_the_perfect_film,_which_isn't_the_chosen_one": {"its_metals_(and_how_many_O_each_has)": "Ga at 1.87 Å (4 O), Zn at 2.03 Å (4 O), In at 2.04 Å (4 O)", "Bader_charge_e": -1.28, "electron's_potential_energy_over_the_mean_at_O_eV": 0.18}}, "search": "24 relaxations at neighbouring places, 49 NEBs and 49 saddles, after pooling with another search in this cell", "hops": [{"hop": "the vacancy moves", "saddles_on_the_way": 3, "at_the_highest": "a rearrangement on the way", "film's_change": {"furthest_move": "O by 2.87 Å", "move_over_0.5_Å": "13 O, 6 Zn, 4 In and 1 Ga", "bonds_broken": "6 In–O and 10 Zn–O", "bonds_made": "4 In–O, 1 Ga–O and 5 Zn–O"}, "saddle": {"its_unstable_mode_moves_most": "In", "moving_O's_metals": "Ga at 1.82 Å (4 O), Zn at 1.91 Å (4 O), Zn at 2.10 Å (5 O)", "atoms_within_3.5_Å_of_the_moving_O_xyz": "O 0.00 0.00 0.00; Ga 1.17 -0.05 1.40; Zn -1.05 -1.55 -0.39; Zn -1.70 1.23 -0.15; O -0.34 2.63 -0.59; O 2.86 -0.20 0.55; O -2.73 -0.38 -1.02; O 1.05 -1.66 2.23; O 1.27 1.55 2.30; O -0.76 -1.97 -2.29; In 2.76 0.31 -1.45; Zn 0.64 3.01 1.08; O -2.79 1.04 1.49; Ga 0.33 2.48 -2.26; O -1.77 -2.79 0.93", "imaginary_wavenumber_cm⁻¹": 35}, "end": {"metals_about_the_emptied_site": "Ga2Zn2"}, "end_over_the_start_eV": {"r²SCAN": -0.54, "HSE06": -0.78, "DD-PBE0": -0.82, "HISS": -0.94, "HSE06, relaxed": -0.8}, "barrier_eV": {"r²SCAN": 0.41, "HSE06": 0.36, "DD-PBE0": 0.38, "HISS": 0.42, "HSE06, relaxed": 0.36}, "barrier's_range_across_methods": {"eV": 0.05, "percent_of_their_mean": 13}, "zero-point_change_eV": 0.01, "rates": {"100 °C": {"prefactor_THz": 1.4, "log10_of_the_rate_per_second": {"r²SCAN": 6.6, "HSE06": 7.2, "DD-PBE0": 7.0, "HISS": 6.5, "HSE06, relaxed": 7.2}, "range_in_decades": 0.7}, "250 °C": {"prefactor_THz": 1.5, "log10_of_the_rate_per_second": {"r²SCAN": 8.2, "HSE06": 8.7, "DD-PBE0": 8.5, "HISS": 8.2, "HSE06, relaxed": 8.7}, "range_in_decades": 0.5}, "400 °C": {"prefactor_THz": 1.5, "log10_of_the_rate_per_second": {"r²SCAN": 9.1, "HSE06": 9.5, "DD-PBE0": 9.3, "HISS": 9.1, "HSE06, relaxed": 9.4}, "range_in_decades": 0.4}}}, {"hop": "the vacancy moves", "saddles_on_the_way": 5, "at_the_highest": "a rearrangement on the way", "film's_change": {"furthest_move": "O by 1.58 Å", "move_over_0.5_Å": "18 O, 7 Zn, 3 In and 1 Ga", "bonds_broken": "5 In–O and 8 Zn–O", "bonds_made": "4 In–O, 2 Ga–O and 3 Zn–O"}, "saddle": {"its_unstable_mode_moves_most": "O", "moving_O's_metals": "Ga at 1.84 Å (4 O), In at 2.14 Å (5 O), Zn at 2.38 Å (5 O)", "atoms_within_3.5_Å_of_the_moving_O_xyz": "O 0.00 0.00 0.00; Ga 0.46 -0.04 1.78; In 1.99 0.27 -0.73; Zn -1.72 -1.60 0.38; O 2.27 -0.18 1.44; O -0.40 -1.65 2.17; O -1.51 2.30 0.03; Ga -0.92 2.23 -1.69; Zn 0.21 -2.20 -1.97; O 1.38 -0.78 -2.56; O -1.69 -2.05 -1.52; O -1.20 0.84 -2.82; O 0.16 1.43 2.85; Zn -3.01 1.25 0.56; O 0.91 -3.18 -0.37; Zn -0.53 2.87 1.64; O 0.81 2.58 -2.18", "imaginary_wavenumber_cm⁻¹": 60}, "end": {"metals_about_the_emptied_site": "GaZn2"}, "end_over_the_start_eV": {"r²SCAN": 0.48, "HSE06": 0.5, "DD-PBE0": 0.51, "HISS": 0.53, "HSE06, relaxed": 0.46}, "barrier_eV": {"r²SCAN": 0.68, "HSE06": 0.64, "DD-PBE0": 0.65, "HISS": 0.69, "HSE06, relaxed": 0.58}, "barrier's_range_across_methods": {"eV": 0.12, "percent_of_their_mean": 18}, "zero-point_change_eV": 0.03, "other_saddles_that_slow_it": [{"over_r²SCAN's_highest_eV": {"r²SCAN": -0.13, "HSE06": -0.09, "DD-PBE0": -0.05, "HISS": -0.02}, "imaginary_wavenumber_cm⁻¹": 46, "zero-point_change_eV": 0.0, "prefactor_THz": {"100 °C": 8.7, "250 °C": 9.1, "400 °C": 9.2}}], "rates": {"100 °C": {"prefactor_THz": 3.4, "log10_of_the_rate_per_second": {"r²SCAN": 3.3, "HSE06": 3.9, "DD-PBE0": 3.8, "HISS": 3.1, "HSE06, relaxed": 4.8}, "range_in_decades": 1.7}, "250 °C": {"prefactor_THz": 4.0, "log10_of_the_rate_per_second": {"r²SCAN": 6.0, "HSE06": 6.4, "DD-PBE0": 6.3, "HISS": 5.8, "HSE06, relaxed": 7.0}, "range_in_decades": 1.2}, "400 °C": {"prefactor_THz": 4.3, "log10_of_the_rate_per_second": {"r²SCAN": 7.5, "HSE06": 7.8, "DD-PBE0": 7.7, "HISS": 7.3, "HSE06, relaxed": 8.3}, "range_in_decades": 1.0}}, "notes": ["Its rates count the other saddle given too, while the barrier and the prefactor beside them are those of r²SCAN's highest alone. A height over it is from single points at both saddles, as the search left them, with spin tested only at a narrow gap. Relaxed HSE06 takes HSE06's."]}, {"hop": "the vacancy moves", "saddles_on_the_way": 4, "film's_change": {"furthest_move": "O by 2.81 Å", "move_over_0.5_Å": "4 O, 4 Zn, 4 In and 1 Ga", "bonds_broken": "6 In–O and 3 Zn–O", "bonds_made": "3 In–O, 1 Ga–O and 3 Zn–O"}, "saddle": {"its_unstable_mode_moves_most": "O", "moving_O's_metals": "Zn at 1.84 Å (3 O), In at 2.01 Å (5 O)", "atoms_within_3.5_Å_of_the_moving_O_xyz": "O 0.00 0.00 0.00; Zn -0.39 1.65 0.72; In -0.72 -1.78 0.59; O -1.58 2.05 -1.48; O 0.88 2.95 0.08; O -1.05 -2.57 -1.40; O 1.20 -2.92 0.20; Ga -2.97 0.99 -0.81; O -0.21 -1.95 2.65; In 2.40 2.17 -0.94; O -1.56 2.34 2.03", "imaginary_wavenumber_cm⁻¹": 61}, "end": {"metals_about_the_emptied_site": "In3"}, "end_over_the_start_eV": {"r²SCAN": 0.22, "HSE06": 0.06, "DD-PBE0": 0.0, "HISS": -0.04, "HSE06, relaxed": 0.05}, "barrier_eV": {"r²SCAN": 0.99, "HSE06": 0.85, "DD-PBE0": 0.83, "HISS": 0.79, "HSE06, relaxed": 0.85}, "barrier's_range_across_methods": {"eV": 0.21, "percent_of_their_mean": 24}, "zero-point_change_eV": 0.05, "rates": {"100 °C": {"prefactor_THz": 2.8, "log10_of_the_rate_per_second": {"r²SCAN": -1.0, "HSE06": 0.9, "DD-PBE0": 1.3, "HISS": 1.8, "HSE06, relaxed": 0.9}, "range_in_decades": 2.8}, "250 °C": {"prefactor_THz": 3.7, "log10_of_the_rate_per_second": {"r²SCAN": 3.0, "HSE06": 4.3, "DD-PBE0": 4.6, "HISS": 5.0, "HSE06, relaxed": 4.3}, "range_in_decades": 2.0}, "400 °C": {"prefactor_THz": 4.1, "log10_of_the_rate_per_second": {"r²SCAN": 5.2, "HSE06": 6.2, "DD-PBE0": 6.4, "HISS": 6.7, "HSE06, relaxed": 6.2}, "range_in_decades": 1.5}}}]}, {"charge": "0", "start": {"vacant_O_site_in_the_perfect_film": {"its_metals_(and_how_many_O_each_has)": "Ga at 1.83 Å (4 O), Zn at 1.94 Å (4 O), Zn at 1.96 Å (4 O)", "Bader_charge_e": -1.3, "electron's_potential_energy_over_the_mean_at_O_eV": 0.21}, "trapped_electrons": {"of_the_highest_filled_level": "Ga with 3 O has 21% (and gains 0.66 e), Zn with 3 O has 19% (and gains 0.45 e)", "closest_of_those_metals": "Ga–Zn at 2.55 Å, against 3.18 in the perfect film"}}, "search": "13 relaxations at neighbouring places, 21 NEBs and 19 saddles", "ionising": "It can give electrons to the conduction band. In r²SCAN the lowest such way found has its top 0.19 eV over the start. That is only an upper bound, and has no rate, since the band lies well over its true edge at this k-point. That way is lower than any hop that was found at this charge, so in r²SCAN it would probably ionise first.", "hops": [{"hop": "the vacancy moves", "saddles_on_the_way": 3, "film's_change": {"furthest_move": "O by 2.00 Å", "move_over_0.5_Å": "13 O, 2 Ga, 3 Zn and 2 In", "bonds_broken": "1 In–O, 3 Ga–O and 3 Zn–O", "bonds_made": "1 In–O, 2 Ga–O and 5 Zn–O"}, "saddle": {"its_unstable_mode_moves_most": "O", "moving_O's_metals": "Ga at 1.84 Å (3 O), Zn at 1.90 Å (4 O), Ga at 2.19 Å (4 O)", "atoms_within_3.5_Å_of_the_moving_O_xyz": "O 0.00 0.00 0.00; Ga 0.90 -1.60 -0.03; Zn -0.37 1.39 -1.24; Ga 1.15 0.14 1.86; O -2.02 1.96 0.00; O 0.94 1.98 1.99; O -0.23 -3.06 -0.59; Zn -0.67 2.76 1.40; O 2.29 -1.79 -1.33; Ga -3.08 0.72 0.92; O 0.86 2.89 -1.40; O -0.02 -0.22 3.33; Zn -2.86 -0.32 -1.89", "imaginary_wavenumber_cm⁻¹": 146}, "end": {"trapped_electrons": {"in_a_bond_whose_level_is_mixed_with_r²SCAN's_highest_valence_state,_or_lies_under_it": "Ga with 3 O (and gains 0.61 e), Ga with 3 O (and gains 0.62 e)", "closest_of_those_metals": "Ga–Ga at 2.60 Å, against 3.34 in the perfect film"}, "metals_about_the_emptied_site": "Ga2Zn"}, "end_over_the_start_eV": {"r²SCAN": -0.09, "HSE06": -0.1, "DD-PBE0": -0.1, "HISS": -0.04, "HSE06, relaxed": -0.06}, "barrier_eV": {"r²SCAN": 1.85, "HSE06": 2.0, "DD-PBE0": 2.12, "HISS": 2.36, "HSE06, relaxed": 2.03}, "barrier's_range_across_methods": {"eV": 0.51, "percent_of_their_mean": 24}, "zero-point_change_eV": -0.06, "rates": {"100 °C": {"prefactor_THz": 17.0, "log10_of_the_rate_per_second": {"HSE06": -13.8, "DD-PBE0": -15.4, "HISS": -18.7, "HSE06, relaxed": -14.2}, "range_in_decades": 4.9}, "250 °C": {"prefactor_THz": 13.0, "log10_of_the_rate_per_second": {"HSE06": -6.1, "DD-PBE0": -7.3, "HISS": -9.6, "HSE06, relaxed": -6.4}, "range_in_decades": 3.5}, "400 °C": {"prefactor_THz": 12.0, "log10_of_the_rate_per_second": {"HSE06": -1.9, "DD-PBE0": -2.8, "HISS": -4.6, "HSE06, relaxed": -2.1}, "range_in_decades": 2.7}}, "notes": ["At the saddle, in r²SCAN, the highest filled level lies over the conduction edge or within 0.3 eV of it, so in a larger cell the band may take its electrons."]}]}], "note_on_the_runs": "A run of rough relaxations has up to four, with the time of all and the steps of the longest.", "run_times": ["rough r²SCAN relaxations of a search, in our DFT code, 13 runs (167 atoms): 47 to 636 s each on 8 vCPUs (AMD EPYC).", "rough r²SCAN bands, with their saddles and descents, in our DFT code, 70 runs (167 atoms): 165 to 2,200 s each on 8 vCPUs (AMD EPYC, Intel Xeon).", "a rough r²SCAN saddle and its descents, in our DFT code (167 atoms): 614 s on 4 vCPUs (AMD EPYC 9755).", "r²SCAN saddle search and single point, in our DFT code, 5 runs (167 atoms): 262 to 422 s each on 8 vCPUs (AMD EPYC, Intel Xeon).", "single points in HSE06, DD-PBE0, HISS, with the search for lower states, in our DFT code, 2 runs (167 atoms): 39 s each on one H100.", "HSE06 saddle search and single point, in our DFT code (167 atoms): 38 s on one H100.", "r²SCAN relaxation and single point, in our DFT code, 4 runs (167 atoms): 208 to 368 s each on 8 vCPUs (AMD EPYC, Intel Xeon).", "HSE06 relaxation and single point, in our DFT code (167 atoms): 23 s on one H100.", "the whole cell's rough r²SCAN force constants, by finite differences, in our DFT code, 5 runs (167 atoms): 162 to 198 s each on one H200.", "the whole cell's rough r²SCAN force constants, by finite differences, in our DFT code, 4 runs (167 atoms): 172 to 187 s each on one H100.", "single points in HSE06, DD-PBE0, HISS, with the search for lower states, in our DFT code, 6 runs (167 atoms): 38 to 96 s each on one H200.", "HSE06 saddle search and single point, in our DFT code, 3 runs (167 atoms): 32 to 49 s each on one H200.", "HSE06 relaxation and single point, in our DFT code, 3 runs (167 atoms): 21 to 31 s each on one H200.", "single points in r²SCAN, HSE06, DD-PBE0, HISS, with the search for lower states, in our DFT code, 5 runs (167 atoms): 41 to 52 s each on one H100."]}